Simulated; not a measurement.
{"series": "Ordered monolayers: R–SO₃H → RSO₃* + H*; bare rutile TiO₂(110); 5.23 molecules per nm²", "what_changes": "the tail", "about": "These values are gathered from the members' own records, and the series may have further members that aren't given here. A pair of members is compared in the methods that have both. The methods disagree on it if two put it in opposite orders, each by more than any stated margin, and it's otherwise too close to tell if one is within that margin. Signs are counted likewise. A percentage is null where the mean size is within the margin. Agreement between methods doesn't show that they're right.", "quantities": [{"quantity": "the energy of the equation, per molecule, in eV", "methods_and_checks": ["Plane-wave PAW DFT in VASP 6.6.1, at 0 K with no vibrations. rev-vdW-DF2 relaxed the structures, and r²SCAN+rVV10, optB88-vdW and BEEF-vdW are single points on those. These calculations missed our marks against measured monolayers, as their changes of work function are off by 69 to 87%, mostly too negative, and their energies are unchecked. A second, harder search of 55 random layers found a packing over 0.1 eV lower for 3 of them, by up to 0.3 eV (16%). It moved their changes of work function, which depend strongly on the packing, by about 0.14 eV (12%) on average, and by up to 1.6 eV."], "members": [{"member": "R = butyl", "note": "Not every molecule has a bond to the face, going by distances. Protons moved as it relaxed. In each cell the molecules have given 1 to the face, where by the equation they give 2. The values are of the relaxed structure.", "rev-vdW-DF2": -1.74, "r²SCAN+rVV10": -1.94, "optB88-vdW": -2.02, "BEEF-vdW": -1.33}, {"member": "R = phenyl", "note": "Not every molecule has a bond to the face, going by distances. Protons moved as it relaxed. In each cell the molecules have given 1 to the face, where by the equation they give 2. The values are of the relaxed structure.", "rev-vdW-DF2": -1.68, "r²SCAN+rVV10": -1.88, "optB88-vdW": -1.96, "BEEF-vdW": -1.34}, {"member": "R = octyl", "note": "Not every molecule has a bond to the face, going by distances. Protons moved as it relaxed. In each cell the molecules have given 1 to the face, where by the equation they give 2. The values are of the relaxed structure.", "rev-vdW-DF2": -2.07, "r²SCAN+rVV10": -2.26, "optB88-vdW": -2.5, "BEEF-vdW": -1.59}, {"member": "R = dodecyl", "note": "Not every molecule has a bond to the face, going by distances. Protons moved as it relaxed. In each cell the molecules have given 1 to the face, where by the equation they give 2. The values are of the relaxed structure.", "rev-vdW-DF2": -2.39, "r²SCAN+rVV10": -2.6, "optB88-vdW": -2.97, "BEEF-vdW": -1.72}, {"member": "R = octadecyl", "note": "Not every molecule has a bond to the face, going by distances. Protons moved as it relaxed. In each cell the molecules have given 1 to the face, where by the equation they give 2. The values are of the relaxed structure.", "rev-vdW-DF2": -2.93, "r²SCAN+rVV10": -3.14, "optB88-vdW": -3.72, "BEEF-vdW": -2.17}], "agreement": {"margin": 0.1, "all methods": {"on_each_member's_sign": {"agree": 5, "disagree": 0}, "on_each_pair's_order": {"agree": 9, "disagree": 0, "too_close_to_tell": 1}}, "r²SCAN+rVV10 against rev-vdW-DF2": {"on_each_member's_sign": {"agree": 5, "disagree": 0}, "on_each_pair's_order": {"agree": 9, "disagree": 0, "too_close_to_tell": 1}, "mean_difference": -0.202, "mean_absolute_difference_as_percent_of_the_mean_size": 9.3, "mean_absolute_difference_in_changes_between_members_as_percent_of_their_mean_size": 1.6}, "optB88-vdW against rev-vdW-DF2": {"on_each_member's_sign": {"agree": 5, "disagree": 0}, "on_each_pair's_order": {"agree": 9, "disagree": 0, "too_close_to_tell": 1}, "mean_difference": -0.472, "mean_absolute_difference_as_percent_of_the_mean_size": 21.8, "mean_absolute_difference_in_changes_between_members_as_percent_of_their_mean_size": 41.9}, "BEEF-vdW against rev-vdW-DF2": {"on_each_member's_sign": {"agree": 5, "disagree": 0}, "on_each_pair's_order": {"agree": 9, "disagree": 0, "too_close_to_tell": 1}, "mean_difference": 0.532, "mean_absolute_difference_as_percent_of_the_mean_size": 24.6, "mean_absolute_difference_in_changes_between_members_as_percent_of_their_mean_size": 34.9}}}, {"quantity": "the change of work function, in eV", "methods_and_checks": ["Plane-wave PAW DFT in VASP 6.6.1, at 0 K with no vibrations. rev-vdW-DF2 relaxed the structures, and r²SCAN+rVV10, optB88-vdW and BEEF-vdW are single points on those. These calculations missed our marks against measured monolayers, as their changes of work function are off by 69 to 87%, mostly too negative, and their energies are unchecked. A second, harder search of 55 random layers found a packing over 0.1 eV lower for 3 of them, by up to 0.3 eV (16%). It moved their changes of work function, which depend strongly on the packing, by about 0.14 eV (12%) on average, and by up to 1.6 eV."], "members": [{"member": "R = butyl", "note": "Not every molecule has a bond to the face, going by distances. Protons moved as it relaxed. In each cell the molecules have given 1 to the face, where by the equation they give 2. The values are of the relaxed structure.", "rev-vdW-DF2": -1.01, "r²SCAN+rVV10": -1.0, "optB88-vdW": -1.0, "BEEF-vdW": -0.92}, {"member": "R = phenyl", "note": "Not every molecule has a bond to the face, going by distances. Protons moved as it relaxed. In each cell the molecules have given 1 to the face, where by the equation they give 2. The values are of the relaxed structure.", "rev-vdW-DF2": -0.47, "r²SCAN+rVV10": -0.45, "optB88-vdW": -0.47, "BEEF-vdW": -0.4}, {"member": "R = octyl", "note": "Not every molecule has a bond to the face, going by distances. Protons moved as it relaxed. In each cell the molecules have given 1 to the face, where by the equation they give 2. The values are of the relaxed structure.", "rev-vdW-DF2": -0.95, "r²SCAN+rVV10": -0.94, "optB88-vdW": -0.95, "BEEF-vdW": -0.86}, {"member": "R = dodecyl", "note": "Not every molecule has a bond to the face, going by distances. Protons moved as it relaxed. In each cell the molecules have given 1 to the face, where by the equation they give 2. The values are of the relaxed structure.", "rev-vdW-DF2": -1.17, "r²SCAN+rVV10": -1.15, "optB88-vdW": -1.17, "BEEF-vdW": -1.08}, {"member": "R = octadecyl", "note": "Not every molecule has a bond to the face, going by distances. Protons moved as it relaxed. In each cell the molecules have given 1 to the face, where by the equation they give 2. The values are of the relaxed structure.", "rev-vdW-DF2": -0.99, "r²SCAN+rVV10": -0.99, "optB88-vdW": -0.99, "BEEF-vdW": -0.91}], "agreement": {"margin": 0.3, "all methods": {"on_each_member's_sign": {"agree": 5, "disagree": 0}, "on_each_pair's_order": {"agree": 4, "disagree": 0, "too_close_to_tell": 6}}, "r²SCAN+rVV10 against rev-vdW-DF2": {"on_each_member's_sign": {"agree": 5, "disagree": 0}, "on_each_pair's_order": {"agree": 4, "disagree": 0, "too_close_to_tell": 6}, "mean_difference": 0.012, "mean_absolute_difference_as_percent_of_the_mean_size": 1.3, "mean_absolute_difference_in_changes_between_members_as_percent_of_their_mean_size": null}, "optB88-vdW against rev-vdW-DF2": {"on_each_member's_sign": {"agree": 5, "disagree": 0}, "on_each_pair's_order": {"agree": 4, "disagree": 0, "too_close_to_tell": 6}, "mean_difference": 0.002, "mean_absolute_difference_as_percent_of_the_mean_size": 0.2, "mean_absolute_difference_in_changes_between_members_as_percent_of_their_mean_size": null}, "BEEF-vdW against rev-vdW-DF2": {"on_each_member's_sign": {"agree": 5, "disagree": 0}, "on_each_pair's_order": {"agree": 4, "disagree": 0, "too_close_to_tell": 6}, "mean_difference": 0.084, "mean_absolute_difference_as_percent_of_the_mean_size": 9.2, "mean_absolute_difference_in_changes_between_members_as_percent_of_their_mean_size": null}}}]}